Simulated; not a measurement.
{"material": "P6₃/mmc Nb₂AlC(0001) on Pmc2₁ AlGaN₂(100) [wurtzite (11-20)]", "family": "metals on semiconductors and insulators", "design": {"substrate": "AlGaN2", "film": "Nb2AlC", "fit": 1}, "method": "One abrupt interface between two stoichiometric slabs in vacuum, at 0 K, with the film strained to the substrate. Indices are on the axes of each space group's standard setting. Each crystal was relaxed beforehand in r²SCAN+rVV10 in VASP. The learned potential PET-MAD ranked its faces and endings, and with D3 chose the arrangement, and but for magnetic metals and some other magnets set the film's thinning and inner displacements and each slab's far face, which DFT holds as they are. r²SCAN+rVV10 in our DFT code (PAW, 480 eV, dipole correction) relaxed up to 6 Å on each side of the interface, and the same atoms of each slab alone, for up to three pairs of endings. The values are those of the pair with the highest work of separation less the cost of its two cuts, which is the potential's less what the bare slabs gain in DFT. Band edges are those of the unstrained bulk crystals in HSE06, plus any spin–orbit shift from r²SCAN in VASP, lined up by the atoms' potentials in each slab's middle, and followed to the interface along any field there.", "check_against_measurements": {"summary": "The barriers were compared with published measurements on 249 pairs, whatever face was measured and with a pair's two barriers related by its measured gap, and were 0.45 eV off for electrons and 0.53 for holes (root mean square), with the largest misses on wide gaps. Their differences between two substrates under one metal beat predicting none, though for electrons only narrowly without the gaps of over 5 eV, but those between two metals on one substrate didn't: they were 0.44 eV off against 0.38, though 70% of those measured at 0.2 eV or more had the right sign. The works were compared with those of 62 pairs, mostly from liquid drops on ceramics or glass and then raised by 28% (the median by which the solid metals' calculated surface energies exceed their liquids' measured surface tensions), and were 0.76 J/m² too high on average, most of all on nitrides, SiC and diamond, and their differences were worse than predicting none (1.04 against 0.54 J/m²). The dipole is unchecked. Where two metals' barriers were calculated to differ by 0.65 eV or more, the measured difference was typically a third of that, so a ranking of metals is the calculation's, and may not hold in real contacts. The 25 electron barriers that were calculated at 0.6 eV or less, with 1.5 eV or more for holes, were 0.5 eV too low on average. About a fifth of the library was added after this comparison: most of its magnets, ordered alloys and semimetals, every crystal of over 24 atoms, and those with Pr, Nd or a noble gas. Eleven electron barriers with those metals, seven of them Cr's, were then 0.77 eV off, or 0.43 without Cr on BN, which was 2.2 eV too low. Three more were stopped unfinished.", "properties": {"electron barrier": {"bar": "missed, with an error in a change of substrate of 0.63 eV, against a bar of 0.40 and 1.31 for predicting no change", "least_change_taken_as_resolved": "0.65 eV"}, "hole barrier": {"bar": "missed, with an error in a change of substrate of 0.80 eV, against a bar of 0.40 and 1.71 for predicting no change", "least_change_taken_as_resolved": "0.8 eV"}}, "failed": {"a barrier's change between two metals on one substrate": "an error of 0.44 eV, against a bar of 0.40 and 0.38 for predicting no change", "work of separation": "an error in a change of 1.04 J/m², against a bar of 0.45 and 0.54 for predicting no change"}}, "known_limit": "Against measurements of liquid metals on crystals with a gap, this method's works of separation did worse than predicting no change. They are those of ideal, clean faces, and can be many times the measured ones, above all on diamond, SiC and nitrides.", "warnings": ["Under this face, AlGaN₂'s ordered cell has planes with unlike shares of Ga and Al, where a random alloy's are alike. So its bare levels and the values belong to this ordering and ending, and needn't be the alloy's.", "AlGaN₂ is a small ordered cell, which stands for a crystal whose mixed atoms are usually disordered. Its gap and band edges may differ from a random one's by a few tenths of an eV.", "Nothing tests how far the two crystals would react in time, or whether this interface could be grown. Other faces, endings or oxygen contents can give very different values."], "substrate": {"formula": "AlGaN2", "space_group": "Pmc2_1", "lattice_lengths_A": [3.141, 5.435, 5.088], "face": "(100)", "cells_in_the_ending": 1, "outer_planes_before_relaxing": "Ga₂N₂, Al₂N₂ at 1.6 Å", "on_the_relaxed_bare_face": "each element's outermost atom lies at a depth of 0.0 Å for N, 0.2 Å for Ga and 1.5 Å for Al", "hse06_gap_eV": 4.39, "r2scan_rvv10_gap_without_spin_orbit_coupling_eV": 3.55, "spin_orbit_coupling_included": true, "bare_ionisation_energy_eV": 6.97, "bare_electron_affinity_eV": 2.58}, "film": {"formula": "Nb2AlC", "space_group": "P6_3/mmc", "lattice_lengths_A": [3.097, 3.097, 13.922], "face": "(0001)", "cells_in_the_ending": 1, "outer_planes_before_relaxing": "Nb, C at 1.3 Å, Nb at 2.5 Å", "on_the_relaxed_bare_face": "each element's outermost atom lies at a depth of 0.0 Å for Nb, 1.2 Å for C and 4.7 Å for Al", "note": "The lattice lengths are the unstrained crystal's, and the bare levels the strained film's.", "bare_work_function_eV": 4.82}, "fit": "10 cells of Nb₂AlC(0001) on 3 of AlGaN₂(100), with [1-100] along [010], in 83.0 Å² and 224 atoms; the film is strained by +1.3% and −1.4% in the plane and +0.2% along its normal", "values": {"electron_barrier_eV": 1.58, "hole_barrier_eV": 2.81, "work_of_separation_J_per_m2": 3.31, "shortest_distance_across_A": 2.17, "interface_dipole_eV": 0.65}, "standard_errors": {}, "definitions": {"electron_barrier_eV": "The substrate's conduction edge less the Fermi level.", "hole_barrier_eV": "The Fermi level less the substrate's valence edge.", "work_of_separation_J_per_m2": "The energy to part the interface into two relaxed slabs, with the film still strained.", "shortest_distance_across_A": "The shortest distance between an atom of the substrate and one of the film.", "interface_dipole_eV": "How far joining raises the film's levels against the substrate's, from where a common vacuum level puts them."}, "search": ["the learned potential PET-MAD, with D3's dispersion, relaxed 32 placings of 4 pairs of endings, and has a work of separation of 3.65 J/m² for this one", "AlGaN₂ ends, before relaxing and in one cell of its face, in Ga₂N₂, Al₂N₂ at 1.6 Å", "Nb₂AlC ends, before relaxing and in one cell of its face, in Nb, C at 1.3 Å, Nb at 2.5 Å", "AlGaN₂'s indices are on its ordered cell's axes, and its (100) is the (11-20) face of its parent wurtzite"], "other_endings": ["in the same DFT with AlGaN₂ ending in Al₂N₂, Ga₂N₂ at 1.6 Å, which ranks 0.46 J/m² behind: electron barrier 1.29 eV, hole barrier 3.10 eV, dipole +1.23 eV and work of separation 2.85 J/m², with a bare ionisation energy of 6.69 eV for AlGaN₂ and Nb–N nearest across (its joined cell's furthest atom, of Al, moved 0.98 Å)", "in the same DFT with Nb₂AlC ending in Al, Nb at 2.2 Å, which ranks 0.63 J/m² behind: electron barrier 1.96 eV, hole barrier 2.43 eV, dipole −0.31 eV and work of separation 2.70 J/m², with a bare work function of 4.23 eV for Nb₂AlC and Al–N nearest across (its joined cell's furthest atom, of Al, moved 0.60 Å)"], "bonding": "shortest distance across 2.17 Å (Nb–N, the film's atom first); contacts within 1.17 times their covalent radii and 0.7 Å of both atoms' shortest: Nb–N 14.5 per nm² at 2.17–2.51 Å, Nb–Ga 19.3 per nm² at 2.52–2.97 Å", "structure": {"cell_A": [[0.0, 5.435, 0.0], [-15.263, 0.0, 0.0], [0.0, 0.0, 44.8]], "symbols": "Al Al N N Ga Ga N N Al Al N N Ga Ga N N Al Al N N Ga Ga N N Al Al N N Ga Ga N N Al Al N N Ga Ga N N Al Al N N Ga Ga N N Al Al N N Ga Ga N N Al Al N N Ga Ga N N Al Al N N Ga Ga N N Al Al N N Ga Ga N N Al Al N N Ga Ga N N Al Al N N Ga Ga N N Al Al N N Ga Ga N N Al Al N N Ga Ga N N Al Al N N Ga Ga N N Al Al N N Ga Ga N N Al Al N N Ga Ga N N Al Al N N Ga Ga N N Al Nb C Nb Al Nb C Nb Al Nb C Nb Al Nb C Nb Al Nb C Nb Al Nb C Nb Al Nb C Nb Al Nb C Nb Al Nb C Nb Al Nb C Nb Al Nb C Nb Al Nb C Nb Al Nb C Nb Al Nb C Nb Al Nb C Nb Al Nb C Nb Al Nb C Nb Al Nb C Nb Al Nb C Nb Al Nb C Nb", "substrate_atoms": 144, "positions_from_the_learned_potential_A": [[-7.73, 3.44, 7.14], [-5.18, 1.99, 7.14], [-9.49, 3.59, 6.93], [-6.94, 1.84, 6.93], [-5.08, 4.53, 8.45], [-7.62, 0.9, 8.45], [-7.04, 4.5, 8.5], [-9.58, 0.94, 8.5], [-7.63, 3.61, 10.09], [-5.09, 1.82, 10.09], [-9.53, 3.59, 10.06], [-6.98, 1.84, 10.06], [-5.08, 4.52, 11.64], [-7.63, 0.91, 11.64], [-7.04, 4.49, 11.64], [-9.59, 0.94, 11.64], [-7.63, 3.62, 13.21], [-5.09, 1.82, 13.21], [-9.52, 3.58, 13.21], [-6.98, 1.85, 13.21], [-5.09, 4.52, 14.78], [-7.63, 0.92, 14.78], [-7.05, 4.49, 14.78], [-9.6, 0.94, 14.78], [-7.63, 3.62, 16.35], [-5.09, 1.82, 16.35], [-9.52, 3.58, 16.35], [-6.98, 1.85, 16.35], [-5.09, 4.52, 17.92], [-7.63, 0.92, 17.92], [-7.05, 4.49, 17.92], [-9.6, 0.94, 17.92], [-7.64, 3.63, 19.48], [-5.1, 1.82, 19.43], [-9.53, 3.59, 19.5], [-6.99, 1.87, 19.48], [-5.1, 4.51, 21.01], [-7.67, 0.92, 21.02], [-7.05, 4.52, 21.07], [-9.61, 0.97, 21.14], [-7.66, 3.68, 22.63], [-5.09, 1.78, 22.39], [-9.53, 3.62, 22.6], [-6.96, 1.95, 22.5], [-5.09, 4.2, 24.15], [-6.82, 1.11, 24.18], [-7.15, 4.48, 24.26], [-9.79, 1.17, 24.54], [-2.64, 3.44, 7.14], [-0.09, 1.99, 7.14], [-4.4, 3.59, 6.93], [-1.85, 1.84, 6.93], [-15.25, 4.53, 8.45], [-2.53, 0.9, 8.45], [-1.95, 4.5, 8.5], [-4.49, 0.94, 8.5], [-2.54, 3.61, 10.09], [-15.26, 1.82, 10.09], [-4.44, 3.59, 10.06], [-1.89, 1.84, 10.06], [-15.26, 4.52, 11.64], [-2.54, 0.91, 11.64], [-1.96, 4.49, 11.64], [-4.5, 0.94, 11.64], [-2.54, 3.62, 13.21], [-0.0, 1.82, 13.21], [-4.43, 3.58, 13.21], [-1.89, 1.85, 13.21], [-0.0, 4.52, 14.78], [-2.55, 0.92, 14.78], [-1.96, 4.49, 14.78], [-4.51, 0.94, 14.78], [-2.54, 3.62, 16.35], [-0.0, 1.82, 16.35], [-4.43, 3.58, 16.35], [-1.89, 1.85, 16.35], [-0.0, 4.52, 17.92], [-2.55, 0.92, 17.92], [-1.96, 4.49, 17.92], [-4.51, 0.94, 17.92], [-2.54, 3.61, 19.5], [-15.26, 1.81, 19.48], [-4.43, 3.57, 19.48], [-1.88, 1.85, 19.5], [-15.26, 4.5, 21.04], [-2.54, 0.89, 21.02], [-1.95, 4.47, 21.14], [-4.48, 0.89, 20.93], [-2.53, 3.62, 22.73], [-0.06, 1.74, 22.65], [-4.4, 3.5, 22.54], [-1.96, 1.82, 22.65], [-15.13, 4.37, 24.17], [-2.91, 1.16, 24.17], [-2.03, 4.23, 24.59], [-4.79, 0.7, 23.9], [-12.81, 3.44, 7.14], [-10.27, 1.99, 7.14], [-14.57, 3.59, 6.93], [-12.03, 1.84, 6.93], [-10.17, 4.53, 8.45], [-12.71, 0.9, 8.45], [-12.12, 4.5, 8.5], [-14.67, 0.94, 8.5], [-12.72, 3.61, 10.09], [-10.17, 1.82, 10.09], [-14.61, 3.59, 10.06], [-12.07, 1.84, 10.06], [-10.17, 4.52, 11.64], [-12.72, 0.91, 11.64], [-12.13, 4.49, 11.64], [-14.68, 0.94, 11.64], [-12.72, 3.62, 13.21], [-10.18, 1.82, 13.21], [-14.61, 3.58, 13.21], [-12.06, 1.85, 13.21], [-10.18, 4.52, 14.78], [-12.72, 0.92, 14.78], [-12.14, 4.49, 14.78], [-14.68, 0.94, 14.78], [-12.72, 3.62, 16.35], [-10.18, 1.82, 16.35], [-14.61, 3.58, 16.35], [-12.06, 1.85, 16.35], [-10.18, 4.52, 17.92], [-12.72, 0.92, 17.92], [-12.14, 4.49, 17.92], [-14.68, 0.94, 17.92], [-12.73, 3.62, 19.48], [-10.18, 1.82, 19.5], [-14.61, 3.58, 19.49], [-12.07, 1.86, 19.5], [-10.21, 4.55, 21.03], [-12.74, 0.93, 21.05], [-12.16, 4.51, 21.07], [-14.7, 0.92, 21.07], [-12.7, 3.65, 22.65], [-10.16, 1.85, 22.74], [-14.61, 3.5, 22.59], [-12.05, 1.89, 22.61], [-10.11, 4.53, 24.14], [-12.78, 1.02, 24.12], [-12.11, 4.53, 24.24], [-14.73, 0.81, 24.14], [-0.55, 1.31, 37.87], [-2.08, 0.4, 35.65], [-0.56, 4.92, 34.42], [-0.55, 1.29, 33.16], [-2.08, 0.38, 30.93], [-0.53, 1.32, 28.73], [-0.51, 4.93, 27.56], [-2.05, 0.34, 26.38], [-3.6, 1.31, 37.87], [-5.13, 0.4, 35.65], [-3.61, 4.92, 34.42], [-3.61, 1.29, 33.16], [-5.13, 0.38, 30.93], [-3.64, 1.34, 28.72], [-3.62, 4.97, 27.5], [-5.04, 0.54, 26.21], [-2.08, 4.03, 37.87], [-3.61, 3.11, 35.65], [-2.08, 2.21, 34.42], [-2.08, 4.01, 33.16], [-3.61, 3.1, 30.93], [-2.09, 4.02, 28.76], [-2.09, 2.2, 27.56], [-3.46, 3.21, 26.22], [-6.66, 1.31, 37.87], [-8.19, 0.4, 35.65], [-6.66, 4.92, 34.42], [-6.66, 1.29, 33.16], [-8.19, 0.38, 30.93], [-6.69, 1.29, 28.64], [-6.61, 4.98, 27.36], [-8.29, 0.21, 26.07], [-5.13, 4.03, 37.87], [-6.66, 3.11, 35.65], [-5.13, 2.21, 34.42], [-5.13, 4.01, 33.16], [-6.66, 3.1, 30.93], [-5.15, 4.03, 28.67], [-5.13, 2.28, 27.42], [-6.67, 3.2, 26.16], [-9.71, 1.31, 37.87], [-11.24, 0.4, 35.65], [-9.71, 4.92, 34.42], [-9.71, 1.29, 33.16], [-11.24, 0.38, 30.93], [-9.71, 1.25, 28.67], [-9.73, 4.83, 27.43], [-11.24, 0.33, 26.17], [-8.18, 4.03, 37.87], [-9.71, 3.11, 35.65], [-8.19, 2.21, 34.42], [-8.19, 4.01, 33.16], [-9.71, 3.1, 30.93], [-8.18, 3.99, 28.63], [-8.17, 2.12, 27.35], [-9.72, 2.87, 26.19], [-12.76, 1.31, 37.87], [-14.29, 0.4, 35.65], [-12.77, 4.92, 34.42], [-12.77, 1.29, 33.16], [-14.29, 0.38, 30.93], [-12.74, 1.3, 28.67], [-12.82, 4.95, 27.45], [-14.35, 0.51, 26.25], [-11.23, 4.03, 37.87], [-12.77, 3.11, 35.65], [-11.24, 2.21, 34.42], [-11.24, 4.01, 33.16], [-12.76, 3.1, 30.93], [-11.24, 3.99, 28.65], [-11.28, 2.18, 27.38], [-12.77, 3.25, 26.14], [-14.29, 4.03, 37.87], [-0.56, 3.11, 35.65], [-14.29, 2.21, 34.42], [-14.29, 4.01, 33.16], [-0.55, 3.1, 30.93], [-14.26, 4.01, 28.72], [-14.28, 2.27, 27.45], [-0.64, 3.2, 26.32]], "relaxed_positions_A": [[-7.73, 3.44, 7.14], [-5.18, 1.99, 7.14], [-9.49, 3.59, 6.93], [-6.94, 1.84, 6.93], [-5.08, 4.53, 8.45], [-7.62, 0.9, 8.45], [-7.04, 4.5, 8.5], [-9.58, 0.94, 8.5], [-7.63, 3.61, 10.09], [-5.09, 1.82, 10.09], [-9.53, 3.59, 10.06], [-6.98, 1.84, 10.06], [-5.08, 4.52, 11.64], [-7.63, 0.91, 11.64], [-7.04, 4.49, 11.64], [-9.59, 0.94, 11.64], [-7.63, 3.62, 13.21], [-5.09, 1.82, 13.21], [-9.52, 3.58, 13.21], [-6.98, 1.85, 13.21], [-5.09, 4.52, 14.78], [-7.63, 0.92, 14.78], [-7.05, 4.49, 14.78], [-9.6, 0.94, 14.78], [-7.63, 3.62, 16.35], [-5.09, 1.82, 16.35], [-9.52, 3.58, 16.35], [-6.98, 1.85, 16.35], [-5.09, 4.52, 17.92], [-7.63, 0.92, 17.92], [-7.05, 4.49, 17.92], [-9.6, 0.94, 17.92], [-7.64, 3.63, 19.5], [-5.1, 1.82, 19.44], [-9.53, 3.6, 19.49], [-6.99, 1.86, 19.48], [-5.09, 4.5, 21.03], [-7.66, 0.92, 21.05], [-7.05, 4.52, 21.07], [-9.6, 0.97, 21.14], [-7.64, 3.67, 22.66], [-5.06, 1.77, 22.43], [-9.51, 3.62, 22.59], [-6.94, 1.93, 22.52], [-5.07, 4.17, 24.17], [-6.81, 1.09, 24.2], [-7.11, 4.49, 24.27], [-9.79, 1.2, 24.58], [-2.64, 3.44, 7.14], [-0.09, 1.99, 7.14], [-4.4, 3.59, 6.93], [-1.85, 1.84, 6.93], [-15.25, 4.53, 8.45], [-2.53, 0.9, 8.45], [-1.95, 4.5, 8.5], [-4.49, 0.94, 8.5], [-2.54, 3.61, 10.09], [-15.26, 1.82, 10.09], [-4.44, 3.59, 10.06], [-1.89, 1.84, 10.06], [-15.26, 4.52, 11.64], [-2.54, 0.91, 11.64], [-1.96, 4.49, 11.64], [-4.5, 0.94, 11.64], [-2.54, 3.62, 13.21], [-0.0, 1.82, 13.21], [-4.43, 3.58, 13.21], [-1.89, 1.85, 13.21], [-0.0, 4.52, 14.78], [-2.55, 0.92, 14.78], [-1.96, 4.49, 14.78], [-4.51, 0.94, 14.78], [-2.54, 3.62, 16.35], [-0.0, 1.82, 16.35], [-4.43, 3.58, 16.35], [-1.89, 1.85, 16.35], [-0.0, 4.52, 17.92], [-2.55, 0.92, 17.92], [-1.96, 4.49, 17.92], [-4.51, 0.94, 17.92], [-2.54, 3.62, 19.51], [-15.26, 1.81, 19.49], [-4.43, 3.57, 19.46], [-1.88, 1.85, 19.48], [-15.26, 4.5, 21.06], [-2.53, 0.9, 21.04], [-1.95, 4.48, 21.12], [-4.47, 0.89, 20.93], [-2.53, 3.63, 22.74], [-0.04, 1.74, 22.66], [-4.39, 3.49, 22.52], [-1.94, 1.84, 22.63], [-15.15, 4.35, 24.18], [-2.87, 1.19, 24.2], [-2.07, 4.28, 24.58], [-4.75, 0.68, 23.93], [-12.81, 3.44, 7.14], [-10.27, 1.99, 7.14], [-14.57, 3.59, 6.93], [-12.03, 1.84, 6.93], [-10.17, 4.53, 8.45], [-12.71, 0.9, 8.45], [-12.12, 4.5, 8.5], [-14.67, 0.94, 8.5], [-12.72, 3.61, 10.09], [-10.17, 1.82, 10.09], [-14.61, 3.59, 10.06], [-12.07, 1.84, 10.06], [-10.17, 4.52, 11.64], [-12.72, 0.91, 11.64], [-12.13, 4.49, 11.64], [-14.68, 0.94, 11.64], [-12.72, 3.62, 13.21], [-10.18, 1.82, 13.21], [-14.61, 3.58, 13.21], [-12.06, 1.85, 13.21], [-10.18, 4.52, 14.78], [-12.72, 0.92, 14.78], [-12.14, 4.49, 14.78], [-14.68, 0.94, 14.78], [-12.72, 3.62, 16.35], [-10.18, 1.82, 16.35], [-14.61, 3.58, 16.35], [-12.06, 1.85, 16.35], [-10.18, 4.52, 17.92], [-12.72, 0.92, 17.92], [-12.14, 4.49, 17.92], [-14.68, 0.94, 17.92], [-12.72, 3.63, 19.5], [-10.18, 1.82, 19.52], [-14.61, 3.58, 19.48], [-12.07, 1.86, 19.49], [-10.2, 4.55, 21.05], [-12.73, 0.94, 21.07], [-12.15, 4.52, 21.07], [-14.69, 0.92, 21.06], [-12.7, 3.67, 22.67], [-10.16, 1.85, 22.78], [-14.6, 3.5, 22.57], [-12.04, 1.91, 22.6], [-10.11, 4.5, 24.15], [-12.76, 1.06, 24.15], [-12.12, 4.58, 24.23], [-14.7, 0.79, 24.13], [-0.56, 1.27, 37.91], [-2.1, 0.36, 35.69], [-0.57, 4.88, 34.46], [-0.57, 1.25, 33.2], [-2.09, 0.34, 30.97], [-0.54, 1.29, 28.76], [-0.54, 4.89, 27.57], [-2.06, 0.32, 26.42], [-3.62, 1.27, 37.91], [-5.15, 0.36, 35.69], [-3.62, 4.88, 34.46], [-3.62, 1.25, 33.2], [-5.15, 0.34, 30.97], [-3.65, 1.3, 28.76], [-3.63, 4.93, 27.53], [-5.06, 0.49, 26.27], [-2.09, 3.99, 37.91], [-3.62, 3.07, 35.69], [-2.1, 2.17, 34.46], [-2.09, 3.97, 33.2], [-3.62, 3.06, 30.97], [-2.11, 3.99, 28.79], [-2.11, 2.16, 27.59], [-3.48, 3.16, 26.23], [-6.67, 1.27, 37.91], [-8.2, 0.36, 35.69], [-6.67, 4.88, 34.46], [-6.67, 1.25, 33.2], [-8.2, 0.34, 30.97], [-6.7, 1.26, 28.68], [-6.63, 4.97, 27.4], [-8.31, 0.19, 26.09], [-5.14, 3.99, 37.91], [-6.67, 3.07, 35.69], [-5.15, 2.17, 34.46], [-5.15, 3.97, 33.2], [-6.67, 3.06, 30.97], [-5.16, 3.99, 28.69], [-5.15, 2.25, 27.44], [-6.7, 3.17, 26.2], [-9.72, 1.27, 37.91], [-11.25, 0.36, 35.69], [-9.73, 4.88, 34.46], [-9.73, 1.25, 33.2], [-11.25, 0.34, 30.97], [-9.72, 1.24, 28.72], [-9.73, 4.82, 27.48], [-11.21, 0.28, 26.2], [-8.2, 3.99, 37.91], [-9.73, 3.07, 35.69], [-8.2, 2.17, 34.46], [-8.2, 3.97, 33.2], [-9.73, 3.06, 30.97], [-8.19, 3.97, 28.67], [-8.18, 2.09, 27.39], [-9.72, 2.89, 26.24], [-12.77, 1.27, 37.91], [-14.31, 0.36, 35.69], [-12.78, 4.88, 34.46], [-12.78, 1.25, 33.2], [-14.3, 0.34, 30.97], [-12.76, 1.26, 28.69], [-12.82, 4.95, 27.45], [-14.38, 0.5, 26.26], [-11.25, 3.99, 37.91], [-12.78, 3.07, 35.69], [-11.25, 2.17, 34.46], [-11.25, 3.97, 33.2], [-12.78, 3.06, 30.97], [-11.26, 3.97, 28.68], [-11.27, 2.13, 27.41], [-12.75, 3.2, 26.21], [-14.3, 3.99, 37.91], [-0.57, 3.07, 35.69], [-14.31, 2.17, 34.46], [-14.3, 3.97, 33.2], [-0.57, 3.06, 30.97], [-14.28, 3.98, 28.72], [-14.29, 2.25, 27.45], [-0.68, 3.14, 26.33]], "largest_force_eV_per_A": 0.053}, "run_times": ["structure search with the learned potential PET-MAD and D3 (224 atoms): 337 s on 16 vCPUs (Intel Xeon).", "r²SCAN+rVV10 potentials and edges of a bulk crystal in our DFT code (8 atoms): 5 s on 16 vCPUs (AMD EPYC).", "HSE06 band edges of a bulk crystal in our DFT code (8 atoms): 7 s on 16 vCPUs (AMD EPYC).", "r²SCAN+rVV10 relaxation of a slab in our DFT code, 7 runs (80 to 224 atoms): 102 to 1,186 s each on 16 vCPUs (AMD EPYC, Intel Xeon).", "r²SCAN+rVV10 single point of a slab in our DFT code, 7 runs (80 to 224 atoms): 58 to 752 s each on 16 vCPUs (AMD EPYC)."]}